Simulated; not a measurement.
{"material": "R-3m RbLaO₂(10-14) on P-4m2 CdZnTe₂(100) [zincblende (110)]", "family": "junctions of semiconductors and insulators", "design": {"substrate": "CdZnTe2", "film": "RbLaO2", "fit": 1}, "method": "One abrupt interface between two stoichiometric slabs in vacuum, at 0 K, with the film strained to the substrate. Indices are on the axes of each space group's standard setting. Each crystal was relaxed beforehand in r²SCAN+rVV10 in VASP. The learned potential PET-MAD ranked its faces and endings, and with D3 chose the arrangement, and but for magnetic metals and some other magnets set the film's thinning and inner displacements and each slab's far face, which DFT holds as they are. r²SCAN+rVV10 in our DFT code (PAW, 480 eV, dipole correction) relaxed up to 6 Å on each side of the interface, and the same atoms of each slab alone, for up to three pairs of endings. The values are those of the pair with the highest work of separation less the cost of its two cuts, which is the potential's less what the bare slabs gain in DFT. Band edges are those of the unstrained bulk crystals in HSE06, plus any spin–orbit shift from r²SCAN in VASP, lined up by the atoms' potentials in each slab's middle, and followed to the interface along any field there.", "check_against_measurements": {"summary": "The valence offsets were compared with published measurements on 103 pairs, whatever face was measured, and the conduction offsets on 40, many of them derived from measured gaps. They were 0.91 and 0.93 eV off (root mean square). Half of the valence offsets were within 0.38 eV, but 19 missed by over 1 eV, and the worst by 3.9 eV. Sorted afterwards, those with a face that is said to be made neutral by a partly filled plane, or with a warning of a field, did no better than predicting no change, and those with a gap of over 6 eV were about 1.2 eV off. The work and the dipole are unchecked. About a fifth of the library was added after this comparison: most of its magnets, ordered alloys and semimetals, every crystal of over 24 atoms, and those with Pr, Nd or a noble gas.", "properties": {"valence offset": {"bar": "missed, with a mean error in a change of 0.92 eV, against a bar of 0.35 and 1.76 for predicting no change", "least_change_taken_as_resolved": "0.95 eV"}, "conduction offset": {"bar": "missed, with a mean error in a change of 0.70 eV, against a bar of 0.35 and 1.42 for predicting no change", "least_change_taken_as_resolved": "0.95 eV"}}}, "known_limit": "Our DFT code often warns that a k-mesh, which is shifted off Γ, lacks the crystal's symmetry. For 107 bulk crystals with that warning, the HSE06 gaps were within 0.1 eV of VASP's. Its effect on the slabs is untested.", "warnings": ["Under this face, CdZnTe₂'s ordered cell has planes with unlike shares of Cd and Zn, where a random alloy's are alike. So its bare levels and the values belong to this ordering and ending, and needn't be the alloy's.", "CdZnTe₂ is a small ordered cell, which stands for a crystal whose mixed atoms are usually disordered. Its gap and band edges may differ from a random one's by a few tenths of an eV.", "Nothing tests how far the two crystals would react in time, or whether this interface could be grown. Other faces, endings or oxygen contents can give very different values."], "substrate": {"formula": "CdZnTe2", "space_group": "P-4m2", "lattice_lengths_A": [4.431, 4.431, 6.381], "face": "(100)", "cells_in_the_ending": 1, "outer_planes_before_relaxing": "CdTe, ZnTe at 2.2 Å", "on_the_relaxed_bare_face": "each element's outermost atom lies at a depth of 0.0 Å for Te, 0.7 Å for Cd and 2.3 Å for Zn", "hse06_gap_eV": 1.53, "r2scan_rvv10_gap_without_spin_orbit_coupling_eV": 1.36, "spin_orbit_coupling_included": true, "bare_ionisation_energy_eV": 5.32, "bare_electron_affinity_eV": 3.79}, "film": {"formula": "RbLaO2", "space_group": "R-3m", "lattice_lengths_A": [3.722, 3.722, 19.47], "face": "(10-14)", "cells_in_the_ending": 1, "outer_planes_before_relaxing": "RbLaO, O at 0.5 Å, RbLaO at 2.8 Å", "on_the_relaxed_bare_face": "each element's outermost atom lies at a depth of 0.0 Å for Rb, 0.2 Å for O and 0.3 Å for La", "note": "The lattice lengths are the unstrained crystal's, and the bare levels the strained film's.", "hse06_gap_eV": 4.75, "r2scan_rvv10_gap_without_spin_orbit_coupling_eV": 3.78, "spin_orbit_coupling_included": true, "bare_ionisation_energy_eV": 4.39, "bare_electron_affinity_eV": -0.36}, "fit": "3 cells of RbLaO₂(10-14) on 3 of CdZnTe₂(100), with [20-2-1] along [011], in 84.8 Å² and 144 atoms; the film is strained by +0.1% and −2.5% in the plane and +1.1% along its normal", "values": {"valence_offset_eV": -0.65, "conduction_offset_eV": 2.57, "work_of_separation_J_per_m2": 0.46, "shortest_distance_across_A": 2.13, "interface_dipole_eV": -1.57, "alignment": "straddling (type I), with the lower conduction edge in CdZnTe₂ and the higher valence edge in CdZnTe₂"}, "standard_errors": {"valence_offset_eV": 0.05, "conduction_offset_eV": 0.05, "interface_dipole_eV": 0.1, "shortest_distance_across_A": 0.13}, "definitions": {"valence_offset_eV": "The film's valence edge less the substrate's.", "conduction_offset_eV": "The film's conduction edge less the substrate's.", "work_of_separation_J_per_m2": "The energy to part the interface into two relaxed slabs, with the film still strained.", "shortest_distance_across_A": "The shortest distance between an atom of the substrate and one of the film.", "interface_dipole_eV": "How far joining raises the film's levels against the substrate's, from where a common vacuum level puts them.", "standard_errors": "Rough allowances for tied endings, a field in a slab, charge in r²SCAN's bands or a semimetal's gap on the k-mesh. They aren't statistical, and leave out the method's own error."}, "search": ["the learned potential PET-MAD, with D3's dispersion, relaxed 32 placings of 2 pairs of endings, and has a work of separation of 0.53 J/m² for this one", "CdZnTe₂ ends, before relaxing and in one cell of its face, in CdTe, ZnTe at 2.2 Å", "RbLaO₂ ends, before relaxing and in one cell of its face, in RbLaO, O at 0.5 Å, RbLaO at 2.8 Å", "CdZnTe₂'s indices are on its ordered cell's axes, and its (100) is the (110) face of its parent zincblende"], "other_endings": ["in the same DFT with CdZnTe₂ ending in ZnTe, CdTe at 2.2 Å, which ranks 0.00 J/m² behind: valence offset −0.75 eV, conduction offset +2.47 eV, dipole −1.78 eV and work of separation 0.46 J/m², with a bare ionisation energy of 5.42 eV for CdZnTe₂ and O–Zn nearest across (its joined cell's furthest atom, of Zn, moved 0.83 Å)", "another pair of endings ties with the first, in this ranking or in the potential's alone, so its values could have come first"], "bonding": "shortest distance across 2.13 Å (O–Cd, the film's atom first); contacts within 1.17 times their covalent radii and 0.7 Å of both atoms' shortest: O–Cd 1.2 per nm² at 2.13 Å, Rb–Te 4.7 per nm² at 3.56–4.00 Å, La–Te 3.5 per nm² at 3.61–4.00 Å, La–Cd 1.2 per nm² at 4.10 Å, Rb–Cd 1.2 per nm² at 4.11 Å", "structure": {"cell_A": [[4.431, 6.381, 0.0], [-8.861, 6.381, 0.0], [0.0, 0.0, 53.76]], "symbols": "Zn Te Cd Te Zn Te Cd Te Zn Te Cd Te Zn Te Cd Te Zn Te Cd Te Zn Te Cd Te Zn Te Cd Te Zn Te Cd Te Zn Te Cd Te Zn Te Cd Te Zn Te Cd Te Zn Te Cd Te Zn Te Cd Te Zn Te Cd Te Zn Te Cd Te O Rb La O O Rb La O O Rb La O O Rb La O O Rb La O O Rb La O O Rb La O O Rb La O O Rb La O O Rb La O O Rb La O O Rb La O O Rb La O O Rb La O O Rb La O O Rb La O O Rb La O O Rb La O O Rb La O O Rb La O O Rb La O", "substrate_atoms": 60, "positions_from_the_learned_potential_A": [[-2.22, 9.16, 7.76], [-4.43, 8.03, 6.97], [-4.43, 6.47, 9.31], [-2.22, 11.1, 9.48], [-2.22, 9.57, 11.64], [-4.43, 8.11, 11.64], [-4.43, 6.38, 13.85], [-2.22, 11.03, 13.85], [-2.22, 9.57, 16.07], [-4.43, 8.11, 16.07], [-4.43, 6.38, 18.28], [-2.22, 11.03, 18.28], [-2.22, 9.57, 20.5], [-4.43, 8.11, 20.5], [-4.45, 6.43, 22.74], [-2.21, 11.03, 22.73], [-2.24, 9.53, 24.9], [-4.42, 7.99, 25.11], [-4.5, 6.4, 27.47], [-2.16, 10.82, 27.19], [-6.65, 9.16, 7.76], [-0.0, 1.64, 6.97], [0.0, 0.09, 9.31], [2.21, 4.72, 9.48], [2.22, 3.19, 11.64], [0.0, 1.73, 11.64], [0.0, 0.0, 13.85], [2.22, 4.65, 13.85], [2.22, 3.19, 16.07], [0.0, 1.73, 16.07], [0.0, 0.0, 18.28], [2.22, 4.65, 18.28], [2.22, 3.19, 20.5], [0.0, 1.73, 20.5], [-8.84, 6.4, 22.68], [2.25, 4.65, 22.73], [-6.56, 9.52, 24.9], [-0.02, 1.84, 24.89], [-4.28, 12.34, 26.39], [2.31, 4.57, 27.15], [-2.22, 2.78, 7.76], [-0.0, 8.03, 6.97], [0.0, 6.47, 9.31], [-2.22, 4.72, 9.48], [-2.22, 3.19, 11.64], [-0.0, 8.11, 11.64], [0.0, 6.38, 13.85], [-2.22, 4.65, 13.85], [-2.22, 3.19, 16.07], [-0.0, 8.11, 16.07], [0.0, 6.38, 18.28], [-2.22, 4.65, 18.28], [-2.22, 3.19, 20.5], [-0.0, 8.11, 20.5], [0.04, 6.37, 22.65], [-2.23, 4.71, 22.67], [-2.27, 3.35, 24.9], [0.03, 8.15, 24.87], [0.02, 5.97, 26.51], [-2.23, 4.57, 27.19], [-5.45, 5.24, 46.57], [-2.68, 6.12, 46.79], [-0.39, 9.35, 46.45], [-2.85, 9.06, 46.26], [-0.55, 9.14, 44.1], [-5.15, 5.74, 43.81], [-2.97, 8.87, 43.87], [-5.36, 8.66, 43.58], [-3.04, 8.78, 41.37], [-0.27, 9.6, 41.12], [-2.49, 6.41, 41.12], [-4.89, 6.17, 40.87], [-2.57, 6.26, 38.65], [-2.76, 9.2, 38.4], [-4.98, 6.02, 38.4], [-7.38, 5.78, 38.15], [-5.06, 5.86, 35.93], [-2.3, 6.68, 35.68], [-4.52, 3.49, 35.68], [-2.49, 9.64, 35.43], [-4.6, 3.39, 33.25], [-4.8, 6.3, 32.88], [-2.58, 9.52, 32.94], [-4.97, 9.28, 32.6], [-2.66, 9.32, 30.63], [-7.29, 6.1, 30.19], [-5.05, 9.28, 30.16], [-4.45, 6.94, 29.58], [-2.49, 3.11, 46.57], [0.27, 3.99, 46.79], [2.56, 7.23, 46.45], [0.11, 6.93, 46.26], [2.41, 7.01, 44.1], [-2.19, 3.61, 43.81], [-0.02, 6.75, 43.87], [-2.4, 6.53, 43.58], [-0.08, 6.65, 41.37], [2.68, 7.47, 41.12], [0.46, 4.29, 41.12], [-1.94, 4.05, 40.87], [0.38, 4.13, 38.65], [0.19, 7.08, 38.4], [-2.03, 3.89, 38.4], [-4.43, 3.65, 38.15], [-2.11, 3.73, 35.93], [0.66, 4.56, 35.68], [-1.56, 1.37, 35.68], [0.46, 7.51, 35.43], [-1.66, 1.25, 33.27], [-1.82, 4.18, 33.05], [0.41, 7.42, 32.92], [-2.03, 7.14, 32.67], [0.28, 7.25, 30.51], [-4.34, 3.73, 30.04], [-2.08, 6.97, 30.28], [-1.54, 4.74, 30.46], [0.46, 0.99, 46.57], [-5.63, 8.25, 46.79], [-3.35, 11.48, 46.45], [3.06, 4.8, 46.26], [-3.5, 11.27, 44.1], [0.76, 1.49, 43.81], [2.94, 4.62, 43.87], [0.55, 4.41, 43.58], [2.87, 4.53, 41.37], [-3.22, 11.73, 41.12], [-5.44, 8.54, 41.12], [1.01, 1.92, 40.87], [-5.53, 8.38, 38.65], [3.15, 4.95, 38.4], [0.93, 1.76, 38.4], [-1.48, 1.52, 38.15], [0.84, 1.61, 35.93], [-5.25, 8.81, 35.68], [-7.47, 5.62, 35.68], [3.42, 5.38, 35.43], [-7.52, 5.52, 33.25], [1.12, 2.09, 32.99], [3.36, 5.3, 32.93], [0.96, 5.06, 32.73], [3.25, 5.18, 30.6], [-1.43, 1.69, 29.7], [0.78, 4.79, 30.35], [1.5, 2.58, 30.32]], "relaxed_positions_A": [[-2.22, 9.16, 7.76], [-4.43, 8.03, 6.97], [-4.43, 6.47, 9.31], [-2.22, 11.1, 9.48], [-2.22, 9.57, 11.64], [-4.43, 8.11, 11.64], [-4.43, 6.38, 13.85], [-2.22, 11.03, 13.85], [-2.22, 9.57, 16.07], [-4.43, 8.11, 16.07], [-4.43, 6.38, 18.28], [-2.22, 11.03, 18.28], [-2.22, 9.57, 20.5], [-4.43, 8.11, 20.5], [-4.46, 6.43, 22.78], [-2.22, 11.03, 22.71], [-2.26, 9.56, 24.91], [-4.41, 8.0, 25.11], [-4.47, 6.38, 27.5], [-2.16, 10.85, 27.17], [-6.65, 9.16, 7.76], [-0.0, 1.64, 6.97], [0.0, 0.09, 9.31], [2.21, 4.72, 9.48], [2.22, 3.19, 11.64], [0.0, 1.73, 11.64], [0.0, 0.0, 13.85], [2.22, 4.65, 13.85], [2.22, 3.19, 16.07], [0.0, 1.73, 16.07], [0.0, 0.0, 18.28], [2.22, 4.65, 18.28], [2.22, 3.19, 20.5], [0.0, 1.73, 20.5], [-8.85, 6.4, 22.71], [2.25, 4.64, 22.71], [-6.55, 9.54, 24.92], [-0.01, 1.83, 24.88], [-4.31, 12.35, 26.42], [2.3, 4.57, 27.15], [-2.22, 2.78, 7.76], [-0.0, 8.03, 6.97], [0.0, 6.47, 9.31], [-2.22, 4.72, 9.48], [-2.22, 3.19, 11.64], [0.0, 8.11, 11.64], [0.0, 6.38, 13.85], [-2.22, 4.65, 13.85], [-2.22, 3.19, 16.07], [0.0, 8.11, 16.07], [0.0, 6.38, 18.28], [-2.22, 4.65, 18.28], [-2.22, 3.19, 20.5], [0.0, 8.11, 20.5], [0.03, 6.38, 22.7], [-2.22, 4.71, 22.66], [-2.26, 3.36, 24.91], [0.02, 8.16, 24.89], [0.01, 5.98, 26.55], [-2.21, 4.54, 27.21], [-5.44, 5.29, 46.62], [-2.67, 6.17, 46.84], [-0.38, 9.4, 46.5], [-2.84, 9.1, 46.31], [-0.54, 9.19, 44.15], [-5.14, 5.79, 43.85], [-2.96, 8.92, 43.92], [-5.35, 8.71, 43.63], [-3.03, 8.83, 41.42], [-0.26, 9.65, 41.17], [-2.48, 6.46, 41.17], [-4.88, 6.22, 40.92], [-2.56, 6.3, 38.7], [-2.75, 9.25, 38.45], [-4.97, 6.06, 38.45], [-7.37, 5.82, 38.2], [-5.05, 5.91, 35.98], [-2.29, 6.73, 35.73], [-4.51, 3.54, 35.73], [-2.48, 9.68, 35.48], [-4.6, 3.41, 33.26], [-4.8, 6.32, 32.99], [-2.58, 9.54, 33.0], [-4.98, 9.27, 32.64], [-2.68, 9.35, 30.66], [-7.29, 6.07, 30.26], [-5.07, 9.27, 30.25], [-4.46, 6.93, 29.56], [-2.48, 3.16, 46.62], [0.28, 4.04, 46.84], [2.57, 7.27, 46.5], [0.12, 6.98, 46.31], [2.42, 7.06, 44.15], [-2.18, 3.66, 43.85], [-0.01, 6.79, 43.92], [-2.39, 6.58, 43.63], [-0.07, 6.7, 41.42], [2.69, 7.52, 41.17], [0.47, 4.33, 41.17], [-1.93, 4.09, 40.92], [0.39, 4.18, 38.7], [0.2, 7.12, 38.45], [-2.02, 3.94, 38.45], [-4.42, 3.7, 38.2], [-2.1, 3.78, 35.98], [0.67, 4.6, 35.73], [-1.55, 1.41, 35.73], [0.47, 7.56, 35.48], [-1.66, 1.26, 33.28], [-1.82, 4.21, 33.1], [0.41, 7.45, 32.98], [-2.04, 7.16, 32.7], [0.25, 7.24, 30.52], [-4.34, 3.75, 30.12], [-2.09, 7.0, 30.36], [-1.57, 4.74, 30.48], [0.47, 1.03, 46.62], [-5.62, 8.3, 46.84], [-3.34, 11.53, 46.5], [3.07, 4.85, 46.31], [-3.49, 11.31, 44.15], [0.77, 1.53, 43.85], [2.95, 4.67, 43.92], [0.56, 4.45, 43.63], [2.88, 4.57, 41.42], [-3.22, 11.77, 41.17], [-5.43, 8.59, 41.17], [1.02, 1.97, 40.92], [-5.52, 8.43, 38.7], [3.16, 5.0, 38.45], [0.94, 1.81, 38.45], [-1.47, 1.57, 38.2], [0.85, 1.65, 35.98], [-5.24, 8.86, 35.73], [-7.46, 5.67, 35.73], [3.43, 5.43, 35.48], [-7.53, 5.54, 33.27], [1.11, 2.11, 33.05], [3.35, 5.31, 32.99], [0.94, 5.07, 32.75], [3.24, 5.17, 30.61], [-1.42, 1.67, 29.88], [0.76, 4.8, 30.41], [1.47, 2.58, 30.36]], "largest_force_eV_per_A": 0.06}, "run_times": ["structure search with the learned potential PET-MAD and D3 (144 atoms): 262 s on 16 vCPUs (AMD EPYC).", "r²SCAN+rVV10 potentials and edges of a bulk crystal in our DFT code, 2 runs (4 atoms): 5 to 8 s each on 16 vCPUs (AMD EPYC).", "HSE06 band edges of a bulk crystal in our DFT code, 2 runs (4 atoms): 8 s each on 16 vCPUs (AMD EPYC).", "r²SCAN+rVV10 relaxation of a slab in our DFT code, 5 runs (60 to 144 atoms): 33 to 1,360 s each on 16 vCPUs (AMD EPYC, Intel Xeon).", "r²SCAN+rVV10 single point of a slab in our DFT code, 5 runs (60 to 144 atoms): 41 to 425 s each on 16 vCPUs (AMD EPYC, Intel Xeon)."]}